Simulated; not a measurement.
{"formula": "Zr4AlSn", "space_group": "I422", "property": "Bader charges", "method": {"name": "r²SCAN, with Bader's analysis of the density", "program": "our DFT code", "known_error": "In our tests on over 100 crystals, our DFT code's and VASP's mean charges of an element differed by 0.01 e in the median, and by about 0.3 e at most, in perchlorates, where our DFT code's match a calculation with all the electrons."}, "notes": ["A Bader charge is not an oxidation state: in a salt it's usually smaller, and in an alloy it also counts how the atoms share the space.", "Our own script averages the atoms' charges, and gives any maximum of the density on a bond between two like atoms of a non-metal or metalloid to those atoms.", "Electrons between the atoms, as in an electride, count as an atom's unless the density has a maximum there.", "The values leave out spin–orbit coupling."], "values": {"mean_charges_e": {"Zr": 0.74, "Al": -0.93, "Sn": -2.03}, "mean_basin_volumes_Å3": {"Zr": 20.2, "Al": 21.5, "Sn": 29.5}}, "structure": {"cell": {"a": 6.895, "c": 5.542}, "sites": [["Zr", "8j", 0.1506, 0.6506, 0.25], ["Al", "2a", 0, 0, 0], ["Sn", "2b", 0, 0, 0.5]], "relaxed_in": "r²SCAN", "starting_structure": "a guess, made by putting other elements into a structure that a learned potential had relaxed, and scaling its cell"}, "ground_state": {"method": "r²SCAN", "program": "our DFT code", "energy_above_hull_meV_per_atom": 44, "magnetic_order": "none"}, "run_times": {"this_property": ["Our DFT code, r²SCAN single point with Bader charges (6 atoms, 9×9×9 k-mesh): 19 s on 4 vCPUs (AMD EPYC)."]}}